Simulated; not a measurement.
{"material": "Ia-3 Mg₃P₂(110) on Fm-3m BaSe(100)", "family": "junctions of semiconductors and insulators", "design": {"substrate": "BaSe", "film": "Mg3P2", "fit": 1}, "method": "One abrupt interface between two stoichiometric slabs in vacuum, at 0 K, with the film strained to the substrate. Indices are on the axes of each space group's standard setting. Each crystal was relaxed beforehand in r²SCAN+rVV10 in VASP. The learned potential PET-MAD ranked its faces and endings, and with D3 chose the arrangement, and but for magnetic metals and some other magnets set the film's thinning and inner displacements and each slab's far face, which DFT holds as they are. r²SCAN+rVV10 in our DFT code (PAW, 480 eV, dipole correction) relaxed up to 6 Å on each side of the interface, and the same atoms of each slab alone, for up to three pairs of endings. The values are those of the pair with the highest work of separation less the cost of its two cuts, which is the potential's less what the bare slabs gain in DFT. Band edges are those of the unstrained bulk crystals in HSE06, plus any spin–orbit shift from r²SCAN in VASP, lined up by the atoms' potentials in each slab's middle, and followed to the interface along any field there.", "check_against_measurements": {"summary": "The valence offsets were compared with published measurements on 103 pairs, whatever face was measured, and the conduction offsets on 40, many of them derived from measured gaps. They were 0.91 and 0.93 eV off (root mean square). Half of the valence offsets were within 0.38 eV, but 19 missed by over 1 eV, and the worst by 3.9 eV. Sorted afterwards, those with a face that is said to be made neutral by a partly filled plane, or with a warning of a field, did no better than predicting no change, and those with a gap of over 6 eV were about 1.2 eV off. The work and the dipole are unchecked. About a fifth of the library was added after this comparison: most of its magnets, ordered alloys and semimetals, every crystal of over 24 atoms, and those with Pr, Nd or a noble gas.", "properties": {"valence offset": {"bar": "missed, with a mean error in a change of 0.92 eV, against a bar of 0.35 and 1.76 for predicting no change", "least_change_taken_as_resolved": "0.95 eV"}, "conduction offset": {"bar": "missed, with a mean error in a change of 0.70 eV, against a bar of 0.35 and 1.42 for predicting no change", "least_change_taken_as_resolved": "0.95 eV"}}}, "known_limit": "Our DFT code often warns that a k-mesh, which is shifted off Γ, lacks the crystal's symmetry. For 107 bulk crystals with that warning, the HSE06 gaps were within 0.1 eV of VASP's. Its effect on the slabs is untested.", "warnings": ["Only those faces of Mg₃P₂ that have small cells were tried, so it may have one of lower energy.", "Nothing tests how far the two crystals would react in time, or whether this interface could be grown. Other faces, endings or oxygen contents can give very different values."], "caution": "Some of these results are doubtful; see the notes after them.", "substrate": {"formula": "BaSe", "space_group": "Fm-3m", "lattice_lengths_A": [6.609, 6.609, 6.609], "face": "(100)", "cells_in_the_ending": 1, "outer_planes_before_relaxing": "BaSe, BaSe at 3.3 Å", "on_the_relaxed_bare_face": "each element's outermost atom lies at a depth of 0.0 Å for Se and 0.0 Å for Ba", "hse06_gap_eV": 2.67, "r2scan_rvv10_gap_without_spin_orbit_coupling_eV": 2.31, "spin_orbit_coupling_included": true, "bare_ionisation_energy_eV": 4.77, "bare_electron_affinity_eV": 2.1}, "film": {"formula": "Mg3P2", "space_group": "Ia-3", "lattice_lengths_A": [11.969, 11.969, 11.969], "face": "(110)", "cells_in_the_ending": 1, "outer_planes_before_relaxing": "Mg₃P₃, Mg₃P at 0.5 Å, Mg₄P₃ at 2.3 Å, Mg₂P at 2.5 Å", "on_the_relaxed_bare_face": "each element's outermost atom lies at a depth of 0.0 Å for P and 0.2 Å for Mg", "note": "The lattice lengths are the unstrained crystal's, and the bare levels the strained film's.", "hse06_gap_eV": 2.23, "r2scan_rvv10_gap_without_spin_orbit_coupling_eV": 1.91, "spin_orbit_coupling_included": false, "bare_ionisation_energy_eV": 5.36, "bare_electron_affinity_eV": 3.13}, "fit": "2 cells of Mg₃P₂(110) on 9 of BaSe(100), with [1-1-1] along [01-3], in 196.6 Å² and 308 atoms; the film is strained by +1.5% and −4.3% in the plane and +0.9% along its normal", "values": {"valence_offset_eV": 0.62, "conduction_offset_eV": 0.19, "work_of_separation_J_per_m2": 0.59, "shortest_distance_across_A": 2.58, "interface_dipole_eV": 1.22, "alignment": "staggered (type II), with the lower conduction edge in BaSe and the higher valence edge in Mg₃P₂"}, "standard_errors": {}, "definitions": {"valence_offset_eV": "The film's valence edge less the substrate's.", "conduction_offset_eV": "The film's conduction edge less the substrate's.", "work_of_separation_J_per_m2": "The energy to part the interface into two relaxed slabs, with the film still strained.", "shortest_distance_across_A": "The shortest distance between an atom of the substrate and one of the film.", "interface_dipole_eV": "How far joining raises the film's levels against the substrate's, from where a common vacuum level puts them."}, "search": ["the learned potential PET-MAD, with D3's dispersion, relaxed 32 placings of 2 pairs of endings, and has a work of separation of 0.67 J/m² for this one", "BaSe ends, before relaxing and in one cell of its face, in BaSe, BaSe at 3.3 Å", "Mg₃P₂ ends, before relaxing and in one cell of its face, in Mg₃P₃, Mg₃P at 0.5 Å, Mg₄P₃ at 2.3 Å, Mg₂P at 2.5 Å"], "other_endings": ["in the same DFT with Mg₃P₂ ending in Mg₄P₃, Mg₂P at 0.4 Å, Mg₃P₃ at 2.2 Å, Mg₃P at 2.5 Å, which ranks 0.03 J/m² behind: valence offset +0.70 eV, conduction offset +0.27 eV, dipole +1.43 eV and work of separation 0.57 J/m², with a bare ionisation energy of 5.49 eV for Mg₃P₂ and Mg–Se nearest across (its joined cell's furthest atom, of Mg, moved 1.18 Å)"], "bonding": "shortest distance across 2.58 Å (Mg–Se, the film's atom first); contacts within 1.17 times their covalent radii and 0.7 Å of both atoms' shortest: Mg–Se 3.6 per nm² at 2.58–2.90 Å, P–Ba 5.1 per nm² at 3.18–3.69 Å, Mg–Ba 4.1 per nm² at 3.42–3.97 Å", "structure": {"cell_A": [[4.673, 9.347, 0.0], [-18.694, 4.673, 0.0], [0.0, 0.0, 51.84]], "symbols": "Ba Se Ba Se Ba Se Ba Se Ba Se Ba Se Ba Se Ba Se Ba Se Ba Se Ba Se Ba Se Ba Se Ba Se Ba Se Ba Se Ba Se Ba Se Ba Se Ba Se Ba Se Ba Se Ba Se Ba Se Ba Se Ba Se Ba Se Ba Se Ba Se Ba Se Ba Se Ba Se Ba Se Ba Se Ba Se Ba Se Ba Se Ba Se Ba Se Ba Se Ba Se Ba Se Ba Se Ba Se Ba Se Ba Se Ba Se Ba Se Ba Se Ba Se Ba Se Ba Se Ba Se Ba Se P Mg Mg Mg P P Mg Mg Mg P Mg Mg P Mg P P Mg P Mg Mg P Mg Mg Mg P P Mg Mg Mg P Mg Mg P Mg P P Mg P Mg Mg P Mg Mg Mg P P Mg Mg Mg P Mg Mg P Mg P P Mg P Mg Mg P Mg Mg Mg P P Mg Mg Mg P Mg Mg P Mg P P Mg P Mg Mg P Mg Mg Mg P P Mg Mg Mg P Mg Mg P Mg P P Mg P Mg Mg P Mg Mg Mg P P Mg Mg Mg P Mg Mg P Mg P P Mg P Mg Mg P Mg Mg Mg P P Mg Mg Mg P Mg Mg P Mg P P Mg P Mg Mg P Mg Mg Mg P P Mg Mg Mg P Mg Mg P Mg P P Mg P Mg Mg P Mg Mg Mg P P Mg Mg Mg P Mg Mg P Mg P P Mg P Mg Mg P Mg Mg Mg P P Mg Mg Mg P Mg Mg P Mg P P Mg P Mg Mg", "substrate_atoms": 108, "positions_from_the_learned_potential_A": [[-11.68, 7.01, 6.53], [-14.02, 4.68, 6.51], [-14.02, 4.68, 9.76], [-11.68, 7.02, 9.76], [-11.68, 7.01, 13.08], [-14.02, 4.67, 13.08], [-14.02, 4.67, 16.38], [-11.68, 7.01, 16.38], [-11.65, 7.03, 19.69], [-14.0, 4.66, 19.65], [-13.78, 4.46, 22.85], [-11.46, 7.0, 22.97], [-11.68, 11.69, 6.53], [-14.02, 9.35, 6.51], [-14.02, 9.35, 9.76], [-11.68, 11.69, 9.76], [-11.68, 11.68, 13.08], [-14.02, 9.35, 13.08], [-14.02, 9.35, 16.38], [-11.68, 11.68, 16.38], [-11.69, 11.66, 19.76], [-14.05, 9.35, 19.81], [-14.04, 9.33, 23.14], [-11.5, 11.46, 23.23], [-7.01, 7.01, 6.53], [-9.35, 4.68, 6.51], [-9.34, 4.68, 9.76], [-7.01, 7.02, 9.76], [-7.01, 7.01, 13.08], [-9.35, 4.67, 13.08], [-9.35, 4.67, 16.38], [-7.01, 7.01, 16.38], [-6.98, 7.03, 19.57], [-9.33, 4.72, 19.63], [-9.14, 4.8, 22.89], [-7.02, 7.08, 22.7], [-7.01, 11.69, 6.53], [-9.35, 9.35, 6.51], [-9.34, 9.35, 9.76], [-7.01, 11.69, 9.76], [-7.01, 11.68, 13.08], [-9.35, 9.35, 13.08], [-9.35, 9.35, 16.38], [-7.01, 11.68, 16.38], [-6.94, 11.68, 19.59], [-9.34, 9.39, 19.65], [-9.13, 9.38, 22.9], [-6.66, 11.82, 22.73], [-2.33, 7.01, 6.53], [-4.67, 4.68, 6.51], [-4.67, 4.68, 9.76], [-2.34, 7.02, 9.76], [-2.34, 7.01, 13.08], [-4.67, 4.67, 13.08], [-4.67, 4.67, 16.38], [-2.34, 7.01, 16.38], [-2.38, 7.0, 19.71], [-4.68, 4.67, 19.67], [-4.81, 4.74, 23.01], [-2.56, 7.07, 23.09], [-7.01, 2.34, 6.53], [-4.67, 9.35, 6.51], [-4.67, 9.35, 9.76], [-7.01, 2.34, 9.76], [-7.01, 2.34, 13.08], [-4.67, 9.35, 13.08], [-4.67, 9.35, 16.38], [-7.01, 2.34, 16.38], [-7.03, 2.36, 19.59], [-4.65, 9.35, 19.67], [-4.8, 9.3, 23.03], [-7.18, 2.34, 22.75], [-16.35, 7.01, 6.53], [0.0, 0.01, 6.51], [-18.69, 4.68, 9.76], [-16.36, 7.02, 9.76], [-16.36, 7.01, 13.08], [0.0, 0.0, 13.08], [0.0, 0.0, 16.38], [-16.36, 7.01, 16.38], [-16.33, 6.98, 19.79], [-14.0, 14.0, 19.86], [-18.59, 4.71, 23.33], [-15.94, 6.77, 23.31], [2.34, 7.01, 6.53], [0.0, 4.68, 6.51], [0.0, 4.68, 9.76], [2.34, 7.02, 9.76], [2.34, 7.01, 13.08], [-0.0, 4.67, 13.08], [-0.0, 4.67, 16.38], [2.34, 7.01, 16.38], [2.31, 7.03, 19.81], [0.02, 4.67, 19.78], [-0.29, 4.66, 23.07], [2.0, 7.1, 23.37], [-2.33, 2.34, 6.53], [0.0, 9.35, 6.51], [0.0, 9.35, 9.76], [-2.34, 2.34, 9.76], [-2.34, 2.34, 13.08], [-0.0, 9.35, 13.08], [-0.0, 9.35, 16.38], [-2.34, 2.34, 16.38], [-2.34, 2.33, 19.73], [-0.03, 9.32, 19.63], [-0.2, 9.52, 22.83], [-2.55, 2.39, 22.98], [-15.6, 5.57, 45.33], [-11.15, 8.29, 44.95], [0.37, 6.56, 45.0], [-14.76, 7.85, 45.01], [1.98, 4.68, 45.08], [-10.66, 10.62, 45.09], [-15.33, 11.32, 44.49], [-17.53, 6.92, 44.69], [-11.81, 12.73, 44.75], [1.82, 8.58, 44.87], [-9.09, 11.03, 43.24], [-14.44, 5.56, 43.12], [-13.07, 7.91, 43.16], [3.39, 9.43, 43.02], [-13.63, 12.23, 42.92], [-0.86, 6.26, 42.84], [-12.05, 10.25, 42.91], [-0.25, 2.34, 42.66], [1.05, 4.63, 42.66], [0.4, 8.49, 42.63], [-10.49, 10.89, 40.96], [-15.21, 11.63, 40.92], [-14.28, 7.87, 40.91], [-12.2, 12.77, 40.82], [-15.41, 5.5, 40.73], [2.03, 9.03, 40.78], [-17.37, 6.95, 40.64], [-13.7, 3.6, 40.58], [-1.84, 2.1, 40.63], [-16.3, 9.37, 40.55], [-11.28, 6.33, 38.91], [-11.74, 10.24, 38.88], [-13.64, 11.95, 38.87], [0.68, 4.6, 38.65], [-13.1, 8.05, 38.63], [-0.24, 2.21, 38.63], [3.51, 9.16, 38.62], [-12.55, 4.15, 38.4], [-14.45, 5.85, 38.38], [-14.91, 9.77, 38.36], [1.82, 9.06, 36.72], [-17.36, 6.98, 36.62], [-12.52, 12.45, 36.65], [-1.8, 2.12, 36.61], [-10.76, 10.61, 36.52], [2.15, 4.72, 36.48], [-9.3, 12.68, 36.4], [-11.88, 8.22, 36.38], [0.73, 6.82, 36.34], [-15.72, 5.2, 36.29], [-14.9, 9.89, 34.64], [3.11, 9.09, 34.56], [-0.28, 2.05, 34.57], [-14.08, 5.92, 34.45], [-0.83, 6.3, 34.37], [-13.68, 12.14, 34.37], [0.74, 4.33, 34.29], [-13.07, 8.21, 34.16], [-11.78, 10.51, 34.16], [-17.14, 5.04, 34.09], [2.38, 5.05, 32.44], [-9.39, 12.78, 32.39], [-1.46, 2.02, 32.35], [0.63, 6.92, 32.33], [2.1, 8.99, 32.21], [-15.49, 5.53, 32.25], [-11.54, 8.13, 32.12], [-14.84, 11.82, 32.08], [-14.67, 7.94, 32.11], [-10.48, 10.53, 32.01], [-17.1, 5.19, 30.4], [1.0, 4.33, 30.52], [-0.84, 6.09, 30.42], [-12.19, 10.46, 30.16], [-0.28, 2.17, 30.12], [-12.99, 8.02, 30.14], [-13.96, 5.64, 30.1], [-13.68, 12.38, 29.95], [3.06, 9.33, 29.94], [-2.11, 3.92, 29.84], [-15.62, 5.61, 28.21], [-11.53, 8.25, 28.01], [0.36, 6.56, 28.34], [-14.58, 8.01, 28.24], [2.21, 4.8, 28.36], [-10.78, 10.67, 27.99], [-15.09, 11.52, 27.98], [1.09, 2.43, 28.04], [-12.17, 12.8, 27.83], [1.76, 8.67, 27.9], [-8.98, 11.29, 26.52], [-14.79, 6.14, 25.84], [-13.3, 8.27, 26.09], [-0.99, 0.35, 26.7], [-13.84, 12.34, 25.99], [-12.85, 4.26, 25.91], [-12.2, 10.57, 25.79], [0.08, 2.34, 25.74], [1.27, 4.52, 26.12], [0.77, 7.92, 25.68], [-3.92, 7.91, 45.33], [-4.14, 1.28, 44.95], [-11.31, 4.22, 45.0], [-3.08, 10.19, 45.01], [-5.03, 11.69, 45.08], [-3.65, 3.61, 45.09], [-8.32, 4.31, 44.49], [-5.84, 9.26, 44.69], [-4.8, 5.72, 44.75], [-9.86, 6.24, 44.87], [-2.08, 4.02, 43.24], [-2.76, 7.9, 43.12], [-1.38, 10.25, 43.16], [-8.3, 7.09, 43.02], [-6.62, 5.22, 42.92], [-12.54, 3.92, 42.84], [-5.04, 3.24, 42.91], [-7.26, 9.35, 42.66], [-5.96, 11.64, 42.66], [-11.29, 6.15, 42.63], [-3.48, 3.88, 40.96], [-8.2, 4.62, 40.92], [-2.59, 10.21, 40.91], [-5.19, 5.76, 40.82], [-3.73, 7.83, 40.73], [-9.66, 6.69, 40.78], [-5.69, 9.29, 40.64], [-2.01, 5.94, 40.58], [-8.85, 9.11, 40.63], [-9.29, 2.36, 40.55], [0.4, 8.66, 38.91], [-4.73, 3.23, 38.88], [-6.63, 4.94, 38.87], [-6.33, 11.61, 38.65], [-1.41, 10.38, 38.63], [-7.25, 9.22, 38.63], [-8.18, 6.82, 38.62], [-0.86, 6.49, 38.4], [-2.77, 8.19, 38.38], [-7.9, 2.76, 38.36], [-9.87, 6.72, 36.72], [-5.68, 9.32, 36.62], [-5.51, 5.44, 36.65], [-8.81, 9.13, 36.61], [-3.75, 3.6, 36.52], [-9.54, 2.39, 36.48], [-2.29, 5.67, 36.4], [-0.19, 10.56, 36.38], [-10.96, 4.48, 36.34], [-4.03, 7.54, 36.29], [-7.89, 2.88, 34.64], [-8.58, 6.75, 34.56], [-7.29, 9.06, 34.57], [-2.4, 8.26, 34.45], [-12.51, 3.96, 34.37], [-6.67, 5.13, 34.37], [-6.27, 11.34, 34.29], [-1.38, 10.54, 34.16], [-4.76, 3.5, 34.16], [-5.45, 7.38, 34.09], [-9.31, 2.71, 32.44], [-2.38, 5.77, 32.39], [-8.47, 9.03, 32.35], [-11.05, 4.58, 32.33], [-9.59, 6.65, 32.21], [-3.8, 7.86, 32.25], [0.14, 10.47, 32.12], [-7.83, 4.81, 32.08], [-2.99, 10.28, 32.11], [-3.47, 3.52, 32.01], [-5.44, 7.43, 30.3], [-5.81, 11.43, 30.23], [-12.4, 3.76, 30.28], [-5.18, 3.4, 30.08], [-7.21, 9.23, 30.07], [-1.48, 10.37, 30.04], [-2.4, 7.97, 30.03], [-6.76, 5.29, 29.81], [-8.63, 7.04, 29.77], [-9.05, 10.94, 29.85], [-4.07, 7.78, 27.99], [-4.58, 1.15, 27.95], [-11.36, 4.39, 28.0], [-2.97, 10.11, 27.9], [-9.57, 2.44, 27.6], [-3.67, 3.48, 27.98], [-8.13, 4.53, 27.75], [-6.07, 9.42, 27.73], [-5.12, 5.47, 27.66], [-9.86, 6.48, 27.48], [-1.83, 3.73, 26.44], [-2.52, 7.59, 25.88], [-1.27, 9.78, 25.92], [-7.88, 7.12, 25.85], [-6.67, 4.97, 25.72], [-0.71, 5.96, 26.13], [-6.87, 2.59, 25.29], [-7.43, 9.53, 25.64], [-6.42, 11.81, 25.36], [-11.63, 6.48, 25.52]], "relaxed_positions_A": [[-11.68, 7.01, 6.53], [-14.02, 4.68, 6.51], [-14.02, 4.68, 9.76], [-11.68, 7.02, 9.76], [-11.68, 7.01, 13.08], [-14.02, 4.67, 13.08], [-14.02, 4.67, 16.38], [-11.68, 7.01, 16.38], [-11.66, 7.04, 19.69], [-14.0, 4.66, 19.64], [-13.79, 4.48, 22.85], [-11.48, 7.01, 22.95], [-11.68, 11.69, 6.53], [-14.02, 9.35, 6.51], [-14.02, 9.35, 9.76], [-11.68, 11.69, 9.76], [-11.68, 11.68, 13.08], [-14.02, 9.35, 13.08], [-14.02, 9.35, 16.38], [-11.68, 11.68, 16.38], [-11.69, 11.67, 19.76], [-14.05, 9.36, 19.79], [-14.06, 9.35, 23.14], [-11.5, 11.47, 23.2], [-7.01, 7.01, 6.53], [-9.35, 4.68, 6.51], [-9.34, 4.68, 9.76], [-7.01, 7.02, 9.76], [-7.01, 7.01, 13.08], [-9.35, 4.67, 13.08], [-9.35, 4.67, 16.38], [-7.01, 7.01, 16.38], [-6.98, 7.03, 19.58], [-9.33, 4.72, 19.62], [-9.16, 4.8, 22.88], [-7.02, 7.08, 22.69], [-7.01, 11.69, 6.53], [-9.35, 9.35, 6.51], [-9.34, 9.35, 9.76], [-7.01, 11.69, 9.76], [-7.01, 11.68, 13.08], [-9.35, 9.35, 13.08], [-9.35, 9.35, 16.38], [-7.01, 11.68, 16.38], [-6.94, 11.68, 19.58], [-9.33, 9.39, 19.64], [-9.14, 9.37, 22.9], [-6.66, 11.81, 22.72], [-2.33, 7.01, 6.53], [-4.67, 4.68, 6.51], [-4.67, 4.68, 9.76], [-2.34, 7.02, 9.76], [-2.34, 7.01, 13.08], [-4.67, 4.67, 13.08], [-4.67, 4.67, 16.38], [-2.34, 7.01, 16.38], [-2.38, 6.99, 19.71], [-4.68, 4.66, 19.67], [-4.8, 4.73, 23.03], [-2.56, 7.06, 23.06], [-7.01, 2.34, 6.53], [-4.67, 9.35, 6.51], [-4.67, 9.35, 9.76], [-7.01, 2.34, 9.76], [-7.01, 2.34, 13.08], [-4.67, 9.35, 13.08], [-4.67, 9.35, 16.38], [-7.01, 2.34, 16.38], [-7.03, 2.36, 19.59], [-4.65, 9.34, 19.67], [-4.8, 9.3, 23.05], [-7.19, 2.35, 22.75], [-16.35, 7.01, 6.53], [0.0, 0.01, 6.51], [-18.69, 4.68, 9.76], [-16.36, 7.02, 9.76], [-16.36, 7.01, 13.08], [0.0, 0.0, 13.08], [0.0, 0.0, 16.38], [-16.36, 7.01, 16.38], [-16.34, 6.98, 19.8], [-14.0, 14.0, 19.83], [-18.6, 4.72, 23.32], [-15.96, 6.78, 23.26], [2.34, 7.01, 6.53], [0.0, 4.68, 6.51], [0.0, 4.68, 9.76], [2.34, 7.02, 9.76], [2.34, 7.01, 13.08], [0.0, 4.67, 13.08], [0.0, 4.67, 16.38], [2.34, 7.01, 16.38], [2.31, 7.03, 19.81], [0.02, 4.66, 19.77], [-0.29, 4.65, 23.08], [2.0, 7.11, 23.34], [-2.33, 2.34, 6.53], [0.0, 9.35, 6.51], [0.0, 9.35, 9.76], [-2.34, 2.34, 9.76], [-2.34, 2.34, 13.08], [0.0, 9.35, 13.08], [0.0, 9.35, 16.38], [-2.34, 2.34, 16.38], [-2.34, 2.33, 19.72], [-0.03, 9.33, 19.62], [-0.21, 9.51, 22.81], [-2.55, 2.36, 22.94], [-15.6, 5.57, 45.37], [-11.14, 8.29, 44.99], [0.38, 6.56, 45.04], [-14.75, 7.86, 45.05], [1.98, 4.68, 45.12], [-10.66, 10.62, 45.13], [-15.32, 11.32, 44.53], [-17.52, 6.93, 44.73], [-11.81, 12.73, 44.79], [1.83, 8.58, 44.91], [-9.08, 11.03, 43.29], [-14.43, 5.56, 43.16], [-13.06, 7.91, 43.2], [3.39, 9.43, 43.06], [-13.63, 12.23, 42.96], [-0.85, 6.26, 42.88], [-12.05, 10.25, 42.95], [-0.24, 2.34, 42.7], [1.06, 4.63, 42.7], [0.4, 8.49, 42.67], [-10.49, 10.89, 41.0], [-15.2, 11.64, 40.96], [-14.27, 7.87, 40.95], [-12.19, 12.77, 40.86], [-15.41, 5.5, 40.77], [2.03, 9.03, 40.82], [-17.37, 6.96, 40.68], [-13.69, 3.6, 40.62], [-1.84, 2.1, 40.67], [-16.29, 9.38, 40.59], [-11.27, 6.33, 38.95], [-11.74, 10.24, 38.92], [-13.64, 11.95, 38.91], [0.69, 4.6, 38.69], [-13.09, 8.05, 38.67], [-0.24, 2.21, 38.67], [3.51, 9.16, 38.66], [-12.54, 4.15, 38.44], [-14.45, 5.86, 38.42], [-14.91, 9.77, 38.4], [1.82, 9.06, 36.76], [-17.36, 6.99, 36.66], [-12.52, 12.46, 36.69], [-1.79, 2.12, 36.65], [-10.75, 10.61, 36.56], [2.15, 4.73, 36.52], [-9.29, 12.68, 36.44], [-11.87, 8.23, 36.42], [0.73, 6.82, 36.38], [-15.71, 5.2, 36.33], [-14.89, 9.89, 34.68], [3.11, 9.09, 34.6], [-0.27, 2.05, 34.61], [-14.08, 5.92, 34.49], [-0.82, 6.3, 34.41], [-13.67, 12.14, 34.41], [0.75, 4.33, 34.33], [-13.06, 8.21, 34.2], [-11.77, 10.52, 34.2], [-17.13, 5.05, 34.13], [2.38, 5.05, 32.48], [-9.39, 12.78, 32.43], [-1.45, 2.02, 32.39], [0.64, 6.92, 32.37], [2.1, 8.99, 32.25], [-15.48, 5.53, 32.29], [-11.53, 8.14, 32.16], [-14.83, 11.82, 32.12], [-14.66, 7.95, 32.15], [-10.47, 10.54, 32.05], [-17.1, 5.19, 30.43], [1.01, 4.33, 30.55], [-0.84, 6.09, 30.45], [-12.19, 10.46, 30.18], [-0.28, 2.17, 30.14], [-12.98, 8.02, 30.17], [-13.94, 5.64, 30.13], [-13.68, 12.38, 29.97], [3.05, 9.33, 29.96], [-2.1, 3.93, 29.87], [-15.61, 5.61, 28.24], [-11.53, 8.24, 28.02], [0.35, 6.56, 28.36], [-14.58, 8.01, 28.26], [2.2, 4.8, 28.38], [-10.78, 10.67, 28.0], [-15.08, 11.52, 27.99], [1.1, 2.43, 28.06], [-12.17, 12.8, 27.84], [1.77, 8.67, 27.9], [-8.97, 11.28, 26.53], [-14.82, 6.14, 25.85], [-13.3, 8.27, 26.1], [-0.99, 0.35, 26.7], [-13.84, 12.35, 25.99], [-12.87, 4.26, 25.92], [-12.2, 10.57, 25.8], [0.1, 2.33, 25.74], [1.29, 4.52, 26.12], [0.77, 7.94, 25.69], [-3.91, 7.91, 45.37], [-4.13, 1.28, 44.99], [-11.31, 4.23, 45.04], [-3.07, 10.19, 45.05], [-5.03, 11.69, 45.12], [-3.65, 3.61, 45.13], [-8.31, 4.31, 44.53], [-5.84, 9.26, 44.73], [-4.8, 5.72, 44.79], [-9.86, 6.24, 44.91], [-2.07, 4.02, 43.29], [-2.75, 7.9, 43.16], [-1.38, 10.25, 43.2], [-8.29, 7.09, 43.06], [-6.62, 5.22, 42.96], [-12.53, 3.93, 42.88], [-5.04, 3.24, 42.95], [-7.25, 9.35, 42.7], [-5.95, 11.64, 42.7], [-11.28, 6.16, 42.67], [-3.48, 3.88, 41.0], [-8.19, 4.63, 40.96], [-2.59, 10.21, 40.95], [-5.18, 5.76, 40.86], [-3.72, 7.84, 40.77], [-9.65, 6.7, 40.82], [-5.68, 9.29, 40.68], [-2.01, 5.94, 40.62], [-8.85, 9.11, 40.67], [-9.28, 2.37, 40.59], [0.41, 8.67, 38.95], [-4.73, 3.23, 38.92], [-6.63, 4.94, 38.91], [-6.32, 11.61, 38.69], [-1.41, 10.39, 38.67], [-7.25, 9.22, 38.67], [-8.17, 6.82, 38.66], [-0.86, 6.49, 38.44], [-2.76, 8.19, 38.42], [-7.9, 2.76, 38.4], [-9.86, 6.73, 36.76], [-5.67, 9.32, 36.66], [-5.51, 5.45, 36.69], [-8.8, 9.13, 36.65], [-3.74, 3.6, 36.56], [-9.53, 2.39, 36.52], [-2.28, 5.67, 36.44], [-0.19, 10.56, 36.42], [-10.95, 4.48, 36.38], [-4.03, 7.54, 36.33], [-7.88, 2.88, 34.68], [-8.57, 6.75, 34.6], [-7.28, 9.06, 34.61], [-2.39, 8.26, 34.49], [-12.5, 3.96, 34.41], [-6.66, 5.13, 34.41], [-6.26, 11.34, 34.33], [-1.38, 10.55, 34.2], [-4.76, 3.51, 34.2], [-5.45, 7.38, 34.13], [-9.3, 2.72, 32.48], [-2.38, 5.77, 32.43], [-8.46, 9.03, 32.39], [-11.04, 4.58, 32.37], [-9.58, 6.66, 32.25], [-3.8, 7.87, 32.29], [0.15, 10.47, 32.16], [-7.82, 4.81, 32.12], [-2.98, 10.28, 32.15], [-3.46, 3.53, 32.05], [-5.44, 7.43, 30.33], [-5.8, 11.42, 30.27], [-12.39, 3.76, 30.3], [-5.17, 3.4, 30.1], [-7.21, 9.23, 30.09], [-1.49, 10.37, 30.07], [-2.39, 7.97, 30.06], [-6.77, 5.29, 29.84], [-8.63, 7.04, 29.79], [-9.05, 10.94, 29.88], [-4.06, 7.79, 28.02], [-4.58, 1.14, 27.97], [-11.36, 4.39, 28.01], [-2.96, 10.11, 27.91], [-9.57, 2.43, 27.58], [-3.67, 3.48, 28.0], [-8.13, 4.53, 27.76], [-6.07, 9.41, 27.75], [-5.12, 5.48, 27.68], [-9.85, 6.48, 27.48], [-1.81, 3.72, 26.45], [-2.51, 7.6, 25.89], [-1.27, 9.79, 25.93], [-7.89, 7.11, 25.84], [-6.67, 4.98, 25.73], [-0.7, 5.96, 26.13], [-6.9, 2.59, 25.3], [-7.42, 9.52, 25.64], [-6.42, 11.81, 25.36], [-11.65, 6.47, 25.52]], "largest_force_eV_per_A": 0.028}, "notes_on_the_results": {"warnings": ["The joined cell has rearranged, moving an atom of Mg in Mg₃P₂ by 2.0 Å, and another search could end elsewhere."]}, "run_times": ["structure search with the learned potential PET-MAD and D3 (308 atoms): 555 s on 16 vCPUs (Intel Xeon).", "r²SCAN+rVV10 potentials and edges of a bulk crystal in our DFT code, 2 runs (2 to 40 atoms): 7 to 16 s each on 16 vCPUs (Intel Xeon).", "HSE06 band edges of a bulk crystal in our DFT code, 2 runs (2 to 40 atoms): 6 to 53 s each on 16 vCPUs (AMD EPYC, Intel Xeon).", "r²SCAN+rVV10 relaxation of a slab in our DFT code, 2 runs (308 atoms): 253 to 480 s each on 60 vCPUs (Intel Xeon).", "r²SCAN+rVV10 single point of a slab in our DFT code, 2 runs (308 atoms): 304 to 462 s each on 60 vCPUs (AMD EPYC, Intel Xeon).", "r²SCAN+rVV10 relaxation of a slab in our DFT code, 3 runs (108 to 200 atoms): 49 to 400 s each on 16 vCPUs (AMD EPYC, Intel Xeon).", "r²SCAN+rVV10 single point of a slab in our DFT code, 3 runs (108 to 200 atoms): 46 to 101 s each on 16 vCPUs (AMD EPYC).", "r²SCAN+rVV10 relaxation of a slab in our DFT code, with no result as it stopped with an error, 4 runs: 265 to 622 s each on 16 vCPUs (AMD EPYC, Intel Xeon).", "r²SCAN+rVV10 single point of a slab in our DFT code, with no result as it stopped with an error, 4 runs: 306 to 732 s each on 16 vCPUs (AMD EPYC, Intel Xeon)."]}